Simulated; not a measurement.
{"formula": "Hf2TiRh9", "space_group": "P4/mmm", "property": "orbital make-up of the electronic states", "method": {"name": "r²SCAN, with Löwdin's projections of the states", "program": "our DFT code", "known_error": "In our tests on 61 crystals, our DFT code and VASP agreed within 0.05 eV on a centre and 1 point on a share nine times in ten, but another choice of orbitals often changes a share by 10 to 60% of itself, and typically moves a centre by 0.1 eV, or by 0.3 for an early metal's d and 0.7 for a metal's p."}, "notes": ["Our DFT code projects the states on free atoms' orbitals, made orthogonal by Löwdin's method, and our own script averages over energy, so counts and shares are approximate.", "A shell's centre is the mean energy of the middle 80% of its filled states, over all its element's atoms, and its marks are the means around their 10% and 90% points. Its count includes its share of the bonds, so a formally empty shell has one too.", "Energies are from the Fermi level, and states are counted down to −12 eV, or −17 for Hf 5d and Ti 3d. A shell may have gaps between its marks, so its centre is a mean and needn't be a level. Weight in a distant band can pull a mark far out, and the centre too.", "Densities of states are of both spins, and are converged to about 5%, except beside narrow peaks and in dips. Those at the Fermi level are averaged over about 0.1 eV, so beside a steep edge they take in its tail.", "The rest of the states lies in shells that aren't named, such as most elements' outer s, or in no orbital, as between the atoms. Most metals' empty p shells aren't projected on, so their neighbours' counts and shares take in part of that weight.", "These states are calculated without spin–orbit coupling, which would split Hf 5d."], "values": {"filled_shells": {"Hf 5d": {"electrons_per_atom": 2.9, "centre_eV": -2.94, "lower_mark_eV": -5.0, "upper_mark_eV": -0.6}, "Ti 3d": {"electrons_per_atom": 2.7, "centre_eV": -2.33, "lower_mark_eV": -4.7, "upper_mark_eV": -0.3}, "Rh 4d": {"electrons_per_atom": 8.2, "centre_eV": -2.7, "lower_mark_eV": -4.7, "upper_mark_eV": -0.8}}, "states_at_the_fermi_level_per_eV_per_atom": 0.84, "mean_states_per_eV_per_atom_in_ranges_from_the_fermi_level": {"−1.5 to 0 eV": 1.27, "−0.3 to 0 eV": 1.06, "0 to 0.3 eV": 0.65, "0 to 1.5 eV": 0.49}, "shares_at_the_fermi_level_percent": {"Rh 4d": 62, "Hf 5d": 11, "Ti 3d": 9, "the rest": 18}, "states_at_the_fermi_level_per_eV_per_atom_of_its_element": {"Hf 5d": 0.56, "Ti 3d": 0.9, "Rh 4d": 0.69}}, "structure": {"cell": {"a": 3.886, "c": 11.646}, "sites": [["Hf", "2g", 0, 0, 0.3315], ["Ti", "1a", 0, 0, 0], ["Rh", "1c", 0.5, 0.5, 0], ["Rh", "2e", 0, 0.5, 0.5], ["Rh", "2h", 0.5, 0.5, 0.3305], ["Rh", "4i", 0, 0.5, 0.1597]], "relaxed_in": "r²SCAN", "starting_structure": "a guess, made by putting other elements into another crystal's structure, and relaxing or resizing it with learned potentials"}, "ground_state": {"method": "r²SCAN", "program": "our DFT code", "energy_above_hull_meV_per_atom": 2, "magnetic_order": "none"}, "notes_on_the_results": {"notes": ["Within 1.5 eV of the Fermi level the density of states, per eV and atom and averaged over about 0.1 eV, is highest (1.84) at −1.15 eV. Within 1.5 eV of the Fermi level it is lowest (0.051) at +1.40 eV."]}, "run_times": {"this_property": ["Our DFT code, r²SCAN single point with density of states (12 atoms, 243 k-points, 1,734-point k-mesh for the density of states): 29 s on 16 vCPUs (AMD EPYC)."]}}